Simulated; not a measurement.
{"series": "Adsorption of substituted benzenes on bare NiSi(010), in the setting Pnma, whose b is the shortest axis", "what_changes": "the substituent", "about": "These values are gathered from the members' own records, and the series may have further members that aren't given here. A pair of members is compared in the methods that have both. The methods disagree on it if two put it in opposite orders, each by more than any stated margin, and it's otherwise too close to tell if one is within that margin. Signs are counted likewise. A percentage is null where the mean size is within the margin. Agreement between methods doesn't show that they're right.", "quantities": [{"quantity": "adsorption energy, in eV", "methods_and_checks": ["Plane-wave PAW DFT, with one adsorbate in a periodic slab's cell. A learned potential proposed the poses, r²SCAN+rVV10 relaxed the best, and the other functionals took its lowest structure, which they relaxed again on metals and left as it was elsewhere, so another form may be lower in them. Each value is for the lowest structure found in which the adsorbate stays whole, counted from the clean slab and the free adsorbate, and is negative for binding. A member that reacted in every start, or in effect in its lowest structure, is missing. Reactions weren't searched for and no barrier was calculated, so a member with no remark on a lower product may be only metastable too. Members can also differ in their cell, as each one's coverage shows, and unlike surfaces in their slab's thickness and in how fully they're ended."], "members": [{"member": "C6H6", "note": "0.9 per nm²; C bonded to the surface's Ni at 2.10 Å; counted from a metastable form of the clean slab; its class is unchecked against measurements; its own record has a doubt", "r²SCAN+rVV10": -1.53, "rev-vdW-DF2": -1.19, "vdW-DF2": 0.1}, {"member": "aniline", "note": "0.9 per nm²; C bonded to the surface's Ni at 2.11 Å; counted from a metastable form of the clean slab; its class is unchecked against measurements; its own record has a doubt", "r²SCAN+rVV10": -2.29, "rev-vdW-DF2": -1.9, "vdW-DF2": -0.14}, {"member": "phenol", "note": "0.9 per nm²; C bonded to the surface's Si at 1.97 Å; counted from a metastable form of the clean slab; its class is unchecked against measurements; its own record has a doubt", "r²SCAN+rVV10": -1.77, "rev-vdW-DF2": -1.4, "vdW-DF2": 0.02}], "agreement": {"margin": 0.05, "all methods": {"on_each_member's_sign": {"agree": 1, "disagree": 1, "too_close_to_tell": 1}, "on_each_pair's_order": {"agree": 3, "disagree": 0}}, "rev-vdW-DF2 against r²SCAN+rVV10": {"on_each_member's_sign": {"agree": 3, "disagree": 0}, "on_each_pair's_order": {"agree": 3, "disagree": 0}, "mean_difference": 0.367, "mean_absolute_difference_as_percent_of_the_mean_size": 19.7, "mean_absolute_difference_in_changes_between_members_as_percent_of_their_mean_size": 6.6}, "vdW-DF2 against r²SCAN+rVV10": {"on_each_member's_sign": {"agree": 1, "disagree": 1, "too_close_to_tell": 1}, "on_each_pair's_order": {"agree": 3, "disagree": 0}, "mean_difference": 1.86, "mean_absolute_difference_as_percent_of_the_mean_size": 99.6, "mean_absolute_difference_in_changes_between_members_as_percent_of_their_mean_size": 68.4}}}]}